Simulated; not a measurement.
{"title": "Ordered monolayers of R–PO(OH)₂ (R = dodecyl) on bare MgO(100)", "method": "Plane-wave PAW DFT in VASP 6.6.1, at 0 K with no vibrations. rev-vdW-DF2 relaxed the structures, and r²SCAN+rVV10, optB88-vdW and BEEF-vdW are single points on those. The three vdW-DFs use VASP's recommended PAW datasets at 500 eV, and r²SCAN+rVV10 harder ones at 600 eV. The single points have real-space projectors, a dipole correction and on a metal a finer mesh of k-points than the relaxations. Smearing is Gaussian, of 0.15 eV on a metal and otherwise 0.03, and energies are extrapolated to none. At each density, rigid molecules with extended chains were packed from random starts, the learned potential PET-MAD-S with D3 relaxed and varied the best of those, and DFT relaxed the lowest few. The free molecule is the lowest of up to four conformers, with its chain extended. A second search on the potential began from the lowest arrangements of the heads and their protons that it had found with ethyl tails.", "known_errors": "This kind of calculation missed our marks against measured monolayers, each of which was compared at its measured density, or else at the one with the lowest energy per molecule. For 33 layers the change of work function was off by 0.5 to 0.6 eV (69 to 87%, by the functional), mostly too negative, which is about as poor as guessing one value. Only 8 of those were measured from a clean face, and there rev-vdW-DF2 was off by 0.4 eV (56%). The tilts of 22 were off by 23° (109%), mostly too large. The thicknesses of 13 were off by 18%, and the densities of 18 by 19%, both mostly too small. The energies are unchecked. A second, harder search of 55 random layers found a packing over 0.1 eV lower for 3 of them, by up to 0.3 eV (16%). It moved their changes of work function, which depend strongly on the packing, by about 0.14 eV (12%) on average, and by up to 1.6 eV. Finer k-points moved 16 layers' energies by at most 0.02 eV (0.3% on average). The layer is a perfect crystal with at most three molecules in its cell, on a flat face. So small a cell can space the heads unevenly, which overstates a layer's crowding. A real layer has disordered chains, domains and pinholes, and may rebuild the face, as thiolates do on Cu, Ag and Au by binding adatoms. The search started from the stated form of the head, with acidic protons free to move, so another form may be lower. No barrier to forming the layer, or to its falling apart, was calculated. The energies leave out the entropy that a gas loses on binding, and any solvent, so they don't by themselves say which density forms. ", "face": {"name": "bare MgO(100)", "made": "The slab was cut from the bulk crystal, with 3 planes, of which the lowest is held. Its back is bare and relaxed. It keeps the lattice constants of r²SCAN+rVV10, and was relaxed again in each layer's own cell."}, "molecule": {"formula": "C₁₂H₂₇O₃P", "smiles": "OP(=O)(O)CCCCCCCCCCCC", "R": "dodecyl"}, "equation": "R–PO(OH)₂ → RPO₃H* + H*", "notation": "* marks what is on the face, and a negative energy is downhill from the clean face and the gas. The H* is on one of the face's anions. A tilt is from the face's normal, and the thickness runs from the clean face's highest atom to each molecule's highest, both other than H, and is averaged over the cell's molecules. The change of work function is that of the vacuum level over the face, against that under the slab. It leaves out band bending.", "layers": [{"molecules_per_nm²": 4.55, "area_per_molecule_Å²": 22.0, "molecules_in_the_cell": 2, "k_points": "3×3", "energy_of_the_equation_per_molecule_eV": {"rev-vdW-DF2": -3.51, "r²SCAN+rVV10": -3.82, "optB88-vdW": -4.12, "BEEF-vdW": -2.89}, "energy_per_area_in_rev-vdW-DF2_eV_per_nm²": -16.0, "change_of_work_function_eV": {"rev-vdW-DF2": 0.06, "r²SCAN+rVV10": 0.17, "optB88-vdW": 0.07, "BEEF-vdW": 0.18}, "tilt_of_each_tail_degrees": [39, 39], "thickness_Å": 15.3, "gauche_bonds_within_the_cell's_tails": 0, "each_molecule's_bonds_to_the_face_Å": ["O–Mg 2.07, O–Mg 2.10, O–Mg 2.13", "O–Mg 2.06, O–Mg 2.09, O–Mg 2.10, O–Mg 2.18"], "packings_relaxed_with_the_potential": 480, "DFT's_other_packings_above_it_eV_per_molecule": [0.02, 0.3], "doubts": ["Some of these results are doubtful; see the notes after them."], "notes_on_the_results": {"doubts": ["Protons moved as it relaxed. In each cell the molecules have given 3 to the face, where by the equation they give 2. The values are of the relaxed structure.", "The molecules have pulled 1 Mg a cell out of the face, so they may go on to etch it."]}}, {"molecules_per_nm²": 3.79, "area_per_molecule_Å²": 26.4, "molecules_in_the_cell": 1, "k_points": "3×4", "energy_of_the_equation_per_molecule_eV": {"rev-vdW-DF2": -3.13, "r²SCAN+rVV10": -3.42, "optB88-vdW": -3.69, "BEEF-vdW": -2.53}, "energy_per_area_in_rev-vdW-DF2_eV_per_nm²": -11.8, "change_of_work_function_eV": {"rev-vdW-DF2": 0.97, "r²SCAN+rVV10": 1.09, "optB88-vdW": 0.98, "BEEF-vdW": 1.08}, "tilt_of_each_tail_degrees": [48], "thickness_Å": 13.3, "gauche_bonds_within_the_cell's_tails": 0, "each_molecule's_bonds_to_the_face_Å": ["O–Mg 2.05, O–Mg 2.06"], "packings_relaxed_with_the_potential": 240, "DFT's_other_packings_above_it_eV_per_molecule": [0.0, 0.26]}, {"molecules_per_nm²": 3.25, "area_per_molecule_Å²": 30.8, "molecules_in_the_cell": 2, "k_points": "2×3", "energy_of_the_equation_per_molecule_eV": {"rev-vdW-DF2": -3.08, "r²SCAN+rVV10": -3.31, "optB88-vdW": -3.63, "BEEF-vdW": -2.7}, "energy_per_area_in_rev-vdW-DF2_eV_per_nm²": -10.0, "change_of_work_function_eV": {"rev-vdW-DF2": 1.05, "r²SCAN+rVV10": 1.14, "optB88-vdW": 1.06, "BEEF-vdW": 1.14}, "tilt_of_each_tail_degrees": [55, 54], "thickness_Å": 12.5, "gauche_bonds_within_the_cell's_tails": 0, "each_molecule's_bonds_to_the_face_Å": ["O–Mg 2.02, O–Mg 2.06", "O–Mg 2.01, O–Mg 2.09"], "packings_relaxed_with_the_potential": 471, "DFT's_other_packings_above_it_eV_per_molecule": [0.09, 0.11, 0.13]}], "between_the_densities": {"molecules_per_nm²_with_the_lowest_energy_per_molecule": {"rev-vdW-DF2": 4.55, "r²SCAN+rVV10": 4.55, "optB88-vdW": 4.55, "BEEF-vdW": 4.55}, "one_density_is_within_0.05_eV_of_the_lowest_in_every_method": true, "energy_of_each_added_molecule_eV": {"from 3.25 to 3.79 per nm²": {"rev-vdW-DF2": -3.4, "r²SCAN+rVV10": -4.1, "optB88-vdW": -4.0, "BEEF-vdW": -1.6}, "from 3.79 to 4.55 per nm²": {"rev-vdW-DF2": -5.4, "r²SCAN+rVV10": -5.8, "optB88-vdW": -6.3, "BEEF-vdW": -4.6}}, "note": "An added molecule's energy is a small difference between two layers, which magnifies their errors several times."}, "structure_of_one_layer": {"molecules_per_nm²": 4.55, "cell_Å": [[-5.933, 2.966, 0.0], [-2.966, -5.933, 0.0], [0.0, 0.0, 42.0]], "atoms_Å": ["Mg -5.95 -0.01 1.04 held", "O -4.47 -1.49 1.00 held", "Mg -4.51 -1.52 3.13", "O -5.94 -0.02 3.19", "Mg -5.99 0.06 5.30", "O -4.36 -1.50 5.32", "Mg -0.02 -0.01 1.04 held", "O -4.47 1.48 1.00 held", "Mg -4.43 1.52 3.23", "O -0.03 0.01 3.20", "Mg -0.07 -0.09 5.35", "O -4.51 1.43 5.38", "Mg -2.98 -0.01 1.04 held", "O -1.50 -1.49 1.00 held", "Mg -1.49 -1.48 3.13", "O -3.00 -0.01 3.20", "Mg -2.95 0.00 5.33", "O -1.53 -1.50 5.20", "Mg -5.95 -2.97 1.04 held", "O -4.47 -4.46 1.00 held", "Mg -4.50 -4.42 3.12", "O -5.94 -2.97 3.05", "Mg -7.39 -4.37 7.38", "O -4.36 -4.42 5.24", "Mg -2.98 -2.97 1.04 held", "O -7.43 -1.49 1.00 held", "Mg -7.39 -1.55 3.13", "O -2.97 -2.98 3.15", "Mg -2.92 -2.93 5.19", "O -7.49 -1.45 5.28", "O -7.75 -0.72 8.50", "P -6.32 -1.22 8.26", "O -6.31 -2.62 7.57", "O -5.56 -0.20 7.37", "C -5.39 -1.34 9.81", "C -5.23 -0.03 10.57", "C -4.31 -0.19 11.78", "C -4.09 1.10 12.57", "C -3.14 0.92 13.75", "C -2.90 2.21 14.55", "C -1.96 2.02 15.74", "C -1.71 3.31 16.53", "C -0.78 3.11 17.73", "C -0.52 4.39 18.53", "C 0.41 4.18 19.73", "C 0.66 5.46 20.52", "H -5.01 -3.93 5.80", "H -5.89 -2.09 10.45", "H -4.40 -1.74 9.55", "H -6.21 0.37 10.88", "H -4.79 0.75 9.90", "H -3.33 -0.59 11.44", "H -4.73 -0.96 12.46", "H -5.06 1.49 12.93", "H -3.68 1.88 11.89", "H -2.17 0.53 13.39", "H -3.54 0.14 14.43", "H -3.87 2.60 14.91", "H -2.49 2.99 13.88", "H -0.99 1.62 15.38", "H -2.37 1.25 16.42", "H -2.68 3.72 16.88", "H -1.28 4.08 15.86", "H 0.18 2.70 17.38", "H -1.21 2.34 18.40", "H -1.49 4.80 18.89", "H -0.09 5.16 17.86", "H -0.02 3.40 20.39", "H 1.37 3.77 19.37", "H 1.34 5.28 21.37", "H -0.28 5.86 20.93", "H 1.10 6.24 19.89", "O -3.23 -6.23 7.51", "P -4.55 -6.04 8.31", "O -5.70 -5.56 7.39", "O -4.96 -7.30 9.11", "C -4.37 -4.77 9.58", "C -3.42 -5.11 10.73", "C -3.17 -3.88 11.61", "C -2.23 -4.11 12.79", "C -1.98 -2.84 13.59", "C -1.04 -3.02 14.78", "C -0.80 -1.72 15.56", "C 0.13 -1.89 16.76", "C 0.36 -0.60 17.53", "C 1.27 -0.76 18.76", "C 1.52 0.55 19.49", "C 2.41 0.40 20.73", "H -1.89 -2.45 8.76", "H -4.03 -3.86 9.06", "H -5.38 -4.58 9.97", "H -2.45 -5.46 10.32", "H -3.83 -5.94 11.33", "H -4.15 -3.52 12.00", "H -2.77 -3.07 10.98", "H -1.26 -4.51 12.41", "H -2.64 -4.90 13.45", "H -2.94 -2.43 13.94", "H -1.56 -2.06 12.91", "H -0.06 -3.41 14.42", "H -1.45 -3.79 15.46", "H -1.78 -1.33 15.91", "H -0.39 -0.95 14.88", "H 1.11 -2.29 16.41", "H -0.28 -2.66 17.44", "H -0.61 -0.18 17.85", "H 0.80 0.16 16.85", "H 2.23 -1.20 18.45", "H 0.81 -1.49 19.45", "H 1.99 1.28 18.80", "H 0.56 1.00 19.79", "H 2.59 1.37 21.22", "H 3.38 -0.04 20.47", "H 1.93 -0.27 21.47", "H -4.79 -1.69 6.18", "H -7.01 -2.00 5.96"]}, "run_times": ["rev-vdW-DF2 relaxation of a molecule in VASP, with the learned potential PET-MAD-S choosing the steps, 4 runs (43 atoms): 391 to 605 s each on 32 vCPUs (AMD EPYC, Intel Xeon).", "single points of a molecule in VASP, in rev-vdW-DF2, optB88-vdW, BEEF-vdW (43 atoms): 412 s on 32 vCPUs (AMD EPYC).", "single points of a molecule in VASP, in r²SCAN+rVV10 (43 atoms): 683 s on 32 vCPUs (AMD EPYC).", "search over packings with the learned potential PET-MAD-S and D3, 21 runs (56 to 128 atoms): 455 to 1,348 s each on 32 vCPUs (AMD EPYC, Intel Xeon).", "rev-vdW-DF2 relaxation in VASP, with the learned potential PET-MAD-S choosing the steps, 10 runs (61 to 128 atoms): 314 to 1,095 s each on 32 vCPUs (AMD EPYC, Intel Xeon).", "rev-vdW-DF2 relaxation in VASP, with the learned potential PET-MAD-S choosing the steps, 6 runs (18 to 42 atoms): 169 to 1,197 s each on 16 vCPUs (AMD EPYC).", "single points in VASP, in rev-vdW-DF2, optB88-vdW, BEEF-vdW, 3 runs (61 to 128 atoms): 273 to 693 s each on 32 vCPUs (AMD EPYC, Intel Xeon).", "single points in VASP, in r²SCAN+rVV10, 6 runs (18 to 128 atoms): 254 to 944 s each on 32 vCPUs (AMD EPYC).", "single points in VASP, in rev-vdW-DF2, with spin, 3 runs (61 to 128 atoms): 217 to 536 s each on 32 vCPUs (AMD EPYC).", "single points in VASP, in rev-vdW-DF2, optB88-vdW, BEEF-vdW, 3 runs (18 to 42 atoms): 394 to 588 s each on 16 vCPUs (AMD EPYC).", "search over packings with the learned potential PET-MAD-S and D3, 10 runs (31 to 61 atoms): 161 to 316 s each on 16 vCPUs (AMD EPYC, Intel Xeon)."]}